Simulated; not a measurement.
{"formula": "CsHgPO4", "space_group": "Pnma", "property": "orbital make-up of the electronic states", "method": {"name": "r²SCAN, with Löwdin's projections of the states", "program": "our DFT code", "known_error": "In our tests on 61 crystals, our DFT code and VASP agreed within 0.05 eV on a centre and 1 point on a share nine times in ten, but another choice of orbitals often changes a share by 10 to 60% of itself, and typically moves a centre by 0.1 eV, or by 0.3 for an early metal's d and 0.7 for a metal's p."}, "notes": ["Our DFT code projects the states on free atoms' orbitals, made orthogonal by Löwdin's method, and our own script averages over energy, so counts and shares are approximate.", "A shell's centre is the mean energy of the middle 80% of its filled states, over all its element's atoms, and its marks are the means around their 10% and 90% points. Its count includes its share of the bonds, so a formally empty shell has one too.", "What a shell has below the lowest energy that is counted, as in the 2s bands of N, O and F, is left out, so its count can be short.", "Energies are from the valence-band top, and states are counted down to −12 eV, or −17 for Cs 5p and Hg 5d. A shell may have gaps between its marks, so its centre is a mean and needn't be a level. Weight in a distant band can pull a mark far out, and the centre too.", "The shares of the highest filled and the lowest empty state are means over any states that are degenerate with them. Those within 0.3 eV can differ, since a flatter band nearby can outweigh that state.", "The empty d shell of Cs isn't projected on, so the other atoms' shares take in part of that weight.", "These states are calculated without spin–orbit coupling, which would split Cs 5p and Hg 5d.", "The remaining notes are on the crystal's structure and ground state.", "The gap in r²SCAN is typically 20 to 30% too narrow, by our tests."], "caution": "Some of these results are doubtful; see the notes after them.", "values": {"filled_shells": {"Cs 5p": {"electrons_per_atom": 6.0, "centre_eV": -6.19, "lower_mark_eV": -6.6, "upper_mark_eV": -5.0}, "Hg 5d": {"electrons_per_atom": 9.8, "centre_eV": -5.08, "lower_mark_eV": -6.5, "upper_mark_eV": -2.8}, "P 3p": {"electrons_per_atom": 1.1, "centre_eV": -4.67, "lower_mark_eV": -6.9, "upper_mark_eV": -2.3}, "O 2p": {"electrons_per_atom": 5.1, "centre_eV": -2.58, "lower_mark_eV": -6.4, "upper_mark_eV": -0.3}}, "shares_within_0.3_eV_of_the_valence_band_top_percent": {"O 2p": 91, "Hg 5d": 6, "the rest": 3}, "shares_within_0.3_eV_of_the_conduction_band_bottom_percent": {"O 2p": 24, "Hg 5d": 7, "the rest": 69}, "shares_of_the_highest_filled_state_percent": {"O 2p": 84, "Hg 5d": 11, "the rest": 5}, "shares_of_the_lowest_empty_state_percent": {"O 2p": 23, "Hg 5d": 8, "the rest": 69}}, "structure": {"cell": {"a": 9.187, "b": 6.056, "c": 9.042}, "sites": [["Cs", "4c", 0.0203, 0.25, 0.1733], ["Hg", "4c", 0.1689, 0.25, 0.602], ["P", "4c", 0.3157, 0.25, 0.902], ["O", "4c", 0.356, 0.25, 0.7319], ["O", "4c", 0.4635, 0.25, 0.9883], ["O", "8d", 0.2311, 0.0408, 0.9401]], "relaxed_in": "r²SCAN", "starting_structure": "a guess, made by putting other elements into another crystal's structure, and relaxing or resizing it with learned potentials"}, "ground_state": {"method": "r²SCAN", "program": "our DFT code", "energy_above_hull_meV_per_atom": 0, "magnetic_order": "none"}, "notes_on_the_results": {"notes": ["The highest energy at which Cs 5p holds most of the states is −5.91 eV, and the next band begins 0.10 eV above that.", "The rest of the states lies in shells that aren't named, such as most elements' outer s, or in no orbital, as between the atoms. At the conduction-band bottom it is so large that the named shells are a poor description. Most metals' empty p shells aren't projected on, so their neighbours' counts and shares take in part of that weight."]}, "run_times": {"this_property": ["Our DFT code, r²SCAN single point with density of states (28 atoms, 36 k-points, 324-point k-mesh for the density of states): 57 s on 16 vCPUs (Intel Xeon)."]}}